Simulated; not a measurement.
{"formula": "FrAuPaTe3", "space_group": "Cmcm", "property": "magnetic ordering temperature, exchange couplings and magnons", "method": {"name": "r²SCAN linear response, with a classical Monte Carlo", "program": "The DFT code and UppASD 6.0.2", "known_error": "Our tests had too few crystals with such spins to give its error."}, "notes": ["The spins are turned slightly, with all the electrons free to relax, and the energy is mapped on E = −Σ J e·e over pairs of unit vectors, so a positive J favours parallel spins.", "The response is on a k-mesh of 45 points, with 252 empty bands and a smearing of 0.05 eV.", "The Curie–Weiss temperature is much rougher than an ordering temperature, and can have the wrong sign where couplings compete.", "With the same couplings, quantum spins S would have mean-field and Curie–Weiss temperatures (S + 1)/S times as large as these classical ones.", "The remaining notes are on the crystal's structure and ground state.", "Nearly all the compounds of Fr from which the hull is built are copies of like elements' compounds, so a missing competing phase is likelier than usual.", "Few compounds of Pa have been made, so a missing competing phase is likelier than usual.", "A partly filled 5f shell has several states in r²SCAN, and a calculation can end in one that is up to 0.1 eV per atom above the lowest, with another gap and another ranking of the magnetic orders.", "With moments on an open 5f shell, the gap in r²SCAN+rVV10 was typically one to two thirds of HSE06's in our tests, both without spin–orbit coupling, which may narrow them.", "With spin–orbit coupling a gap in r²SCAN+rVV10 is usually too narrow, so it needn't be nearer the real one than the gap without.", "r²SCAN+rVV10 can choose the wrong magnetic order, or give one to a crystal that really has none."], "caution": "Some of these results are doubtful; see the notes after them.", "values": {"neel_temperature_K": null}, "structure": {"cell": {"a": 4.449, "b": 17.055, "c": 11.511}, "sites": [["Fr", "4c", 0, 0.2513, 0.25], ["Au", "4c", 0, 0.537, 0.25], ["Pa", "4a", 0, 0, 0], ["Te", "4c", 0, 0.9364, 0.25], ["Te", "8f", 0, 0.3764, 0.548]], "relaxed_in": "r²SCAN+rVV10", "starting_structure": "a guess, made by putting other elements into another crystal's structure, with its cell estimated from like compounds, by learned potentials and a fit to DFT's volumes"}, "ground_state": {"method": "r²SCAN+rVV10", "program": "dft", "energy_above_hull_meV_per_atom": 0, "magnetic_order": "antiferromagnetic"}, "notes_on_the_results": {"notes": ["Because of the f moments of Pa, none of the figures below is given as a value.", "In this calculation it is an insulator. Its spins are Pa 1.04 μB, with what they induce around them. Spin–orbit coupling is left out, and the functional describes the f moments of Pa badly, so what follows may be far from the truth.", "The chief couplings in meV, each with the first atom's number of such neighbours and how their spins lie: Pa–Pa −1.42 (2 at 4.45 Å, opposed), −1.36 (2 at 5.76 Å, opposed), +0.17 (4 at 7.27 Å, parallel), −0.31 (2 at 8.90 Å, parallel), −0.03 (4 at 10.83 Å, half opposed). They are chosen by strength, number and nearness, and the strongest left out is Pa–Pa −0.10 (2 at 11.51 Å, parallel).", "All of one atom's couplings add up to: Pa +5.66 meV. In such a sum each counts as positive where it favours this order. The model fades them out between 7 and 14 Å, and each sum is of the faded ones, though the chief couplings are given whole. In the model, parallel spins lie 5.6 meV per spin above this order, with the structure held.", "In the model this order is stable against every small turn, so no spiral, canting or other order lies lower.", "In a classical Monte Carlo (UppASD) it orders at 7.4 K, against 22 K in mean field. In one direction its order has next to no stiffness, since its layers or chains are hardly coupled or since couplings cancel, and a lone layer or chain of such spins never quite orders. So the Monte Carlo's figure is only an estimate: the temperature at which the order spreads across the finite sample that was simulated, or across one of its layers. Whether and where the real crystal orders would depend on its anisotropy and on quantum fluctuations, which are left out. The Curie–Weiss temperature is −21 K for these classical spins.", "Magnons, by UppASD's linear spin-wave theory without anisotropy: their band is 13 meV wide, and long waves travel at 7.1 km/s in the fastest direction. The long waves' speed in the slowest direction couldn't be settled.", "In our tests this response put near neighbours' couplings up to about 4 meV too far in favour of the order that it started from. With couplings as weak as these, that can decide whether the order is stable, and raise its temperature and its magnons' energies and speeds.", "The remaining notes are on the crystal's structure and ground state.", "The ground state's moments on protactinium are the spins alone, without the orbital moments that spin–orbit coupling brings. The real moments on protactinium, and their order, may be quite different, or they may vanish.", "The ground state's band edges weren't searched for again with spin–orbit coupling, so its gap with that may be too wide."]}, "run_times": {"this_property": ["r²SCAN single point (24 atoms, 20 k-points, spin-polarised, light settings): 68 s on 16 vCPUs (Intel Xeon).", "r²SCAN single point with exchange couplings (24 atoms, 45 k-points, spin-polarised): 36 min on 32 vCPUs (Intel Xeon).", "UppASD, classical Heisenberg Monte Carlo temperature scan with the model's ground state and spin waves (4 spins and 92 couplings per cell, supercells of some thousands of spins): 31 s on 16 vCPUs (Intel Xeon).", "Together these used 19 vCPU-hours."]}}